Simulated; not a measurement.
{"material": "P2₁2₁2₁ GeF₂(100) on Pca2₁ ZrO₂(100)", "family": "junctions of semiconductors and insulators", "design": {"substrate": "ZrO2 Pca2_1", "film": "GeF2", "fit": 1}, "method": "One abrupt interface between two stoichiometric slabs in vacuum, at 0 K, with the film strained to the substrate. Indices are on the axes of each space group's standard setting. Each crystal was relaxed beforehand in r²SCAN+rVV10 in VASP. The learned potential PET-MAD ranked its faces and endings, and with D3 chose the arrangement, and but for magnetic metals and some other magnets set the film's thinning and inner displacements and each slab's far face, which DFT holds as they are. r²SCAN+rVV10 in our DFT code (PAW, 480 eV, dipole correction) relaxed up to 6 Å on each side of the interface, and the same atoms of each slab alone, for up to three pairs of endings. The values are those of the pair with the highest work of separation less the cost of its two cuts, which is the potential's less what the bare slabs gain in DFT. Band edges are those of the unstrained bulk crystals in HSE06, plus any spin–orbit shift from r²SCAN in VASP, lined up by the atoms' potentials in each slab's middle, and followed to the interface along any field there.", "check_against_measurements": {"summary": "The valence offsets were compared with published measurements on 103 pairs, whatever face was measured, and the conduction offsets on 40, many of them derived from measured gaps. They were 0.91 and 0.93 eV off (root mean square). Half of the valence offsets were within 0.38 eV, but 19 missed by over 1 eV, and the worst by 3.9 eV. Sorted afterwards, those with a face that is said to be made neutral by a partly filled plane, or with a warning of a field, did no better than predicting no change, and those with a gap of over 6 eV were about 1.2 eV off. The work and the dipole are unchecked. About a fifth of the library was added after this comparison: most of its magnets, ordered alloys and semimetals, every crystal of over 24 atoms, and those with Pr, Nd or a noble gas.", "properties": {"valence offset": {"bar": "missed, with a mean error in a change of 0.92 eV, against a bar of 0.35 and 1.76 for predicting no change", "least_change_taken_as_resolved": "0.95 eV"}, "conduction offset": {"bar": "missed, with a mean error in a change of 0.70 eV, against a bar of 0.35 and 1.42 for predicting no change", "least_change_taken_as_resolved": "0.95 eV"}}}, "warnings": ["Nothing tests how far the two crystals would react in time, or whether this interface could be grown. Other faces, endings or oxygen contents can give very different values."], "caution": "Some of these results are doubtful; see the notes after them.", "substrate": {"formula": "ZrO2", "space_group": "Pca2_1", "lattice_lengths_A": [5.272, 5.064, 5.085], "face": "(100)", "cells_in_the_ending": 1, "outer_planes_before_relaxing": "O, O at 0.5 Å, Zr at 1.1 Å, Zr at 1.4 Å (the cut goes through a plane of O₂, and leaves it partly filled, with O)", "on_the_relaxed_bare_face": "each element's outermost atom lies at a depth of 0.0 Å for O and 0.9 Å for Zr", "hse06_gap_eV": 5.5, "r2scan_rvv10_gap_without_spin_orbit_coupling_eV": 4.39, "spin_orbit_coupling_included": true, "bare_ionisation_energy_eV": 8.54, "bare_electron_affinity_eV": 3.04}, "film": {"formula": "GeF2", "space_group": "P2_12_12_1", "lattice_lengths_A": [4.41, 5.09, 7.952], "face": "(100)", "cells_in_the_ending": 1, "outer_planes_before_relaxing": "Ge, F₂ at 0.9 Å, F₂ at 1.4 Å, Ge₂ at 2.2 Å", "on_the_relaxed_bare_face": "each element's outermost atom lies at a depth of 0.0 Å for Ge and 0.5 Å for F", "note": "The lattice lengths are the unstrained crystal's, and the bare levels the strained film's.", "hse06_gap_eV": 5.14, "r2scan_rvv10_gap_without_spin_orbit_coupling_eV": 4.42, "spin_orbit_coupling_included": true, "bare_ionisation_energy_eV": 7.0, "bare_electron_affinity_eV": 1.86}, "fit": "2 cells of GeF₂(100) on 3 of ZrO₂(100), with [010] along [010], in 77.3 Å² and 234 atoms; the film is strained by −0.5% and −4.1% in the plane and +2.8% along its normal", "values": {"valence_offset_eV": 1.66, "conduction_offset_eV": 1.3, "work_of_separation_J_per_m2": 0.91, "shortest_distance_across_A": 1.89, "interface_dipole_eV": 0.13, "alignment": "staggered (type II), with the lower conduction edge in ZrO₂ and the higher valence edge in GeF₂"}, "standard_errors": {}, "definitions": {"valence_offset_eV": "The film's valence edge less the substrate's.", "conduction_offset_eV": "The film's conduction edge less the substrate's.", "work_of_separation_J_per_m2": "The energy to part the interface into two relaxed slabs, with the film still strained.", "shortest_distance_across_A": "The shortest distance between an atom of the substrate and one of the film.", "interface_dipole_eV": "How far joining raises the film's levels against the substrate's, from where a common vacuum level puts them."}, "search": ["the learned potential PET-MAD, with D3's dispersion, relaxed 32 placings, and has a work of separation of 0.85 J/m² for this one", "ZrO₂ ends, before relaxing and in one cell of its face, in O, O at 0.5 Å, Zr at 1.1 Å, Zr at 1.4 Å (the cut goes through a plane of O₂, and leaves it partly filled, with O)", "GeF₂ ends, before relaxing and in one cell of its face, in Ge, F₂ at 0.9 Å, F₂ at 1.4 Å, Ge₂ at 2.2 Å", "GeF₂ is chiral, and the search may have laid it in either hand"], "other_endings": [], "bonding": "shortest distance across 1.89 Å (Ge–O, the film's atom first); contacts within 1.17 times their covalent radii and 0.7 Å of both atoms' shortest: Ge–O 3.9 per nm² at 1.89–1.96 Å, F–Zr 7.8 per nm² at 2.12–2.47 Å", "structure": {"cell_A": [[5.064, 0.0, 0.0], [0.0, 15.256, 0.0], [0.0, 0.0, 53.76]], "symbols": "O O Zr Zr O O O O Zr Zr O O O O Zr Zr O O O O Zr Zr O O O O Zr Zr O O O O Zr Zr O O O O Zr Zr O O O O Zr Zr O O O O Zr Zr O O O O Zr Zr O O O O Zr Zr O O O O Zr Zr O O O O Zr Zr O O O O Zr Zr O O O O Zr Zr O O O O Zr Zr O O O O Zr Zr O O O O Zr Zr O O O O Zr Zr O O O O Zr Zr O O O O Zr Zr O O Ge F F F F Ge Ge F F F F Ge Ge F F F F Ge Ge F F F F Ge Ge F F F F Ge Ge F F F F Ge Ge F F F F Ge Ge F F F F Ge Ge F F F F Ge Ge F F F F Ge Ge F F F F Ge Ge F F F F Ge Ge F F F F Ge Ge F F F F Ge Ge F F F F Ge Ge F F F F Ge Ge F F F F Ge Ge F F F F Ge", "substrate_atoms": 126, "positions_from_the_learned_potential_A": [[0.03, 3.84, 6.79], [2.51, 1.14, 6.97], [1.22, 2.55, 7.73], [3.83, 15.21, 7.89], [2.74, 3.48, 8.59], [0.1, 1.27, 8.85], [0.11, 3.8, 9.38], [2.77, 0.86, 9.71], [3.85, 2.54, 10.33], [1.19, 15.24, 10.62], [2.21, 3.31, 11.21], [4.89, 1.26, 11.63], [4.88, 3.8, 11.95], [2.17, 0.71, 12.43], [1.18, 2.55, 12.96], [3.88, 0.01, 13.29], [2.89, 3.25, 13.82], [0.19, 1.27, 14.35], [0.19, 3.81, 14.53], [2.89, 0.71, 15.06], [3.88, 2.55, 15.6], [1.18, 0.01, 15.92], [2.17, 3.25, 16.46], [4.87, 1.27, 16.99], [4.87, 3.81, 17.17], [2.17, 0.71, 17.7], [1.18, 2.55, 18.23], [3.88, 0.01, 18.56], [2.89, 3.25, 19.09], [0.2, 1.25, 19.59], [0.21, 3.79, 19.88], [2.88, 0.76, 20.32], [3.93, 2.49, 20.88], [1.19, 15.24, 21.16], [2.55, 3.56, 21.93], [4.99, 1.26, 22.18], [0.08, 3.79, 22.61], [2.35, 0.81, 22.88], [1.35, 2.43, 23.64], [3.95, 0.13, 23.91], [2.54, 3.73, 24.62], [4.97, 1.65, 24.73], [0.03, 8.92, 6.79], [2.51, 6.23, 6.97], [1.22, 7.64, 7.73], [3.83, 5.04, 7.89], [2.74, 8.57, 8.59], [0.1, 6.35, 8.85], [0.11, 8.89, 9.38], [2.77, 5.95, 9.71], [3.85, 7.63, 10.33], [1.19, 5.06, 10.62], [2.21, 8.4, 11.21], [4.89, 6.35, 11.63], [4.88, 8.89, 11.95], [2.17, 5.79, 12.43], [1.18, 7.64, 12.96], [3.88, 5.09, 13.29], [2.89, 8.34, 13.82], [0.19, 6.36, 14.35], [0.19, 8.9, 14.53], [2.89, 5.79, 15.06], [3.88, 7.64, 15.6], [1.18, 5.09, 15.92], [2.17, 8.34, 16.46], [4.87, 6.36, 16.99], [4.87, 8.9, 17.17], [2.17, 5.79, 17.7], [1.18, 7.64, 18.23], [3.88, 5.09, 18.56], [2.89, 8.34, 19.09], [0.19, 6.34, 19.58], [0.16, 8.9, 19.91], [2.85, 5.87, 20.29], [3.83, 7.63, 20.88], [1.2, 5.11, 21.16], [2.24, 8.5, 21.82], [4.94, 6.34, 22.1], [4.88, 8.87, 22.69], [2.28, 6.05, 22.87], [1.16, 7.54, 23.57], [3.73, 4.88, 23.57], [2.45, 8.72, 24.51], [4.9, 6.25, 24.68], [0.03, 14.01, 6.79], [2.51, 11.32, 6.97], [1.22, 12.73, 7.73], [3.83, 10.12, 7.89], [2.74, 13.66, 8.59], [0.1, 11.44, 8.85], [0.11, 13.97, 9.38], [2.77, 11.03, 9.71], [3.85, 12.71, 10.33], [1.19, 10.15, 10.62], [2.21, 13.48, 11.21], [4.89, 11.43, 11.63], [4.88, 13.97, 11.95], [2.17, 10.88, 12.43], [1.18, 12.72, 12.96], [3.88, 10.18, 13.29], [2.89, 13.42, 13.82], [0.19, 11.44, 14.35], [0.19, 13.98, 14.53], [2.89, 10.88, 15.06], [3.88, 12.72, 15.6], [1.18, 10.18, 15.92], [2.17, 13.42, 16.46], [4.87, 11.44, 16.99], [4.87, 13.98, 17.17], [2.17, 10.88, 17.7], [1.18, 12.72, 18.23], [3.88, 10.18, 18.56], [2.89, 13.42, 19.09], [0.16, 11.45, 19.62], [0.18, 13.98, 19.83], [2.84, 10.92, 20.36], [3.85, 12.74, 20.88], [1.16, 10.21, 21.21], [2.13, 13.45, 21.79], [4.87, 11.45, 22.21], [4.81, 14.02, 22.46], [2.16, 11.07, 23.05], [1.06, 12.78, 23.54], [3.71, 10.14, 23.79], [2.88, 13.59, 24.52], [4.78, 11.58, 24.79], [0.93, 0.85, 46.97], [2.34, 14.97, 46.48], [4.11, 5.36, 45.92], [1.54, 2.15, 45.87], [4.9, 0.21, 45.52], [3.54, 2.9, 44.61], [3.49, 14.23, 44.82], [2.32, 4.19, 43.98], [0.41, 13.69, 43.48], [2.94, 1.73, 43.3], [4.82, 3.57, 43.11], [1.06, 0.95, 42.21], [0.97, 4.79, 42.31], [2.22, 14.91, 41.56], [4.08, 5.38, 41.17], [1.6, 2.08, 40.82], [4.77, 0.23, 40.64], [3.54, 2.78, 39.92], [3.62, 14.23, 39.86], [2.38, 4.04, 39.16], [0.51, 13.51, 38.99], [3.06, 1.63, 38.54], [4.93, 3.5, 38.4], [1.1, 0.92, 37.66], [1.02, 4.75, 37.61], [2.26, 14.92, 36.88], [4.11, 5.44, 36.7], [1.6, 2.08, 36.29], [4.77, 0.23, 36.11], [3.54, 2.78, 35.39], [3.62, 14.23, 35.33], [2.38, 4.04, 34.62], [0.51, 13.51, 34.46], [3.06, 1.63, 34.01], [4.93, 3.5, 33.87], [1.1, 0.92, 33.13], [1.02, 4.75, 33.08], [2.26, 14.92, 32.35], [4.09, 5.35, 32.01], [1.51, 2.13, 31.86], [4.79, 0.23, 31.62], [3.67, 2.66, 29.82], [3.56, 14.41, 30.74], [2.46, 3.99, 29.72], [0.39, 13.89, 29.52], [2.91, 1.81, 28.2], [4.84, 3.66, 28.63], [1.44, 1.0, 27.06], [1.02, 5.19, 28.13], [2.12, 14.63, 27.33], [4.45, 6.15, 27.47], [2.51, 1.09, 25.43], [0.44, 14.28, 24.88], [3.29, 12.34, 25.89], [0.93, 8.48, 46.97], [2.34, 7.34, 46.48], [4.11, 12.98, 45.92], [1.54, 9.78, 45.87], [4.9, 7.84, 45.52], [3.54, 10.53, 44.61], [3.49, 6.6, 44.82], [2.32, 11.81, 43.98], [0.41, 6.07, 43.48], [2.94, 9.36, 43.3], [4.82, 11.2, 43.11], [1.06, 8.58, 42.21], [0.97, 12.42, 42.31], [2.22, 7.28, 41.56], [4.08, 13.01, 41.17], [1.6, 9.7, 40.82], [4.77, 7.86, 40.64], [3.54, 10.41, 39.92], [3.62, 6.6, 39.86], [2.38, 11.67, 39.16], [0.51, 5.88, 38.99], [3.06, 9.26, 38.54], [4.93, 11.12, 38.4], [1.1, 8.55, 37.66], [1.02, 12.38, 37.61], [2.26, 7.29, 36.88], [4.11, 13.07, 36.7], [1.6, 9.7, 36.29], [4.77, 7.86, 36.11], [3.54, 10.41, 35.39], [3.62, 6.6, 35.33], [2.38, 11.67, 34.62], [0.51, 5.88, 34.46], [3.06, 9.26, 34.01], [4.93, 11.12, 33.87], [1.1, 8.55, 33.13], [1.02, 12.38, 33.08], [2.26, 7.29, 32.35], [4.08, 13.03, 31.87], [1.51, 9.8, 31.88], [4.8, 7.84, 31.58], [3.46, 10.6, 30.6], [3.62, 6.63, 30.77], [2.12, 11.81, 30.2], [0.6, 5.94, 29.73], [2.67, 9.38, 29.39], [4.48, 11.49, 29.02], [0.89, 8.94, 28.38], [0.89, 12.57, 28.35], [1.88, 7.57, 27.72], [4.44, 13.31, 26.98], [1.44, 10.09, 27.14], [4.58, 8.49, 26.04], [3.55, 6.95, 25.9]], "relaxed_positions_A": [[0.03, 3.84, 6.79], [2.51, 1.14, 6.97], [1.22, 2.55, 7.73], [3.83, 15.21, 7.89], [2.74, 3.48, 8.59], [0.1, 1.27, 8.85], [0.11, 3.8, 9.38], [2.77, 0.86, 9.71], [3.85, 2.54, 10.33], [1.19, 15.24, 10.62], [2.21, 3.31, 11.21], [4.89, 1.26, 11.63], [4.88, 3.8, 11.95], [2.17, 0.71, 12.43], [1.18, 2.55, 12.96], [3.88, 0.01, 13.29], [2.89, 3.25, 13.82], [0.19, 1.27, 14.35], [0.19, 3.81, 14.53], [2.89, 0.71, 15.06], [3.88, 2.55, 15.6], [1.18, 0.01, 15.92], [2.17, 3.25, 16.46], [4.87, 1.27, 16.99], [4.87, 3.81, 17.17], [2.17, 0.71, 17.7], [1.18, 2.55, 18.23], [3.88, 0.01, 18.56], [2.89, 3.25, 19.09], [0.21, 1.25, 19.58], [0.21, 3.79, 19.88], [2.89, 0.75, 20.31], [3.94, 2.49, 20.89], [1.21, 15.21, 21.17], [2.53, 3.53, 21.93], [5.0, 1.23, 22.17], [0.05, 3.75, 22.6], [2.35, 0.79, 22.87], [1.33, 2.38, 23.66], [3.94, 0.07, 23.92], [2.5, 3.7, 24.63], [4.95, 1.61, 24.72], [0.03, 8.92, 6.79], [2.51, 6.23, 6.97], [1.22, 7.64, 7.73], [3.83, 5.04, 7.89], [2.74, 8.57, 8.59], [0.1, 6.35, 8.85], [0.11, 8.89, 9.38], [2.77, 5.95, 9.71], [3.85, 7.63, 10.33], [1.19, 5.06, 10.62], [2.21, 8.4, 11.21], [4.89, 6.35, 11.63], [4.88, 8.89, 11.95], [2.17, 5.79, 12.43], [1.18, 7.64, 12.96], [3.88, 5.09, 13.29], [2.89, 8.34, 13.82], [0.19, 6.36, 14.35], [0.19, 8.9, 14.53], [2.89, 5.79, 15.06], [3.88, 7.64, 15.6], [1.18, 5.09, 15.92], [2.17, 8.34, 16.46], [4.87, 6.36, 16.99], [4.87, 8.9, 17.17], [2.17, 5.79, 17.7], [1.18, 7.64, 18.23], [3.88, 5.09, 18.56], [2.89, 8.34, 19.09], [0.18, 6.35, 19.57], [0.18, 8.91, 19.83], [2.84, 5.85, 20.3], [3.84, 7.64, 20.87], [1.19, 5.11, 21.2], [2.16, 8.41, 21.76], [4.86, 6.32, 22.11], [4.82, 8.88, 22.49], [2.17, 5.99, 22.97], [1.05, 7.59, 23.56], [3.67, 4.84, 23.57], [2.55, 8.56, 24.4], [4.76, 6.2, 24.72], [0.03, 14.01, 6.79], [2.51, 11.32, 6.97], [1.22, 12.73, 7.73], [3.83, 10.12, 7.89], [2.74, 13.66, 8.59], [0.1, 11.44, 8.85], [0.11, 13.97, 9.38], [2.77, 11.03, 9.71], [3.85, 12.71, 10.33], [1.19, 10.15, 10.62], [2.21, 13.48, 11.21], [4.89, 11.43, 11.63], [4.88, 13.97, 11.95], [2.17, 10.88, 12.43], [1.18, 12.72, 12.96], [3.88, 10.18, 13.29], [2.89, 13.42, 13.82], [0.19, 11.44, 14.35], [0.19, 13.98, 14.53], [2.89, 10.88, 15.06], [3.88, 12.72, 15.6], [1.18, 10.18, 15.92], [2.17, 13.42, 16.46], [4.87, 11.44, 16.99], [4.87, 13.98, 17.17], [2.17, 10.88, 17.7], [1.18, 12.72, 18.23], [3.88, 10.18, 18.56], [2.89, 13.42, 19.09], [0.17, 11.44, 19.6], [0.19, 13.97, 19.82], [2.87, 10.89, 20.35], [3.88, 12.72, 20.9], [1.18, 10.19, 21.19], [2.16, 13.42, 21.79], [4.89, 11.43, 22.2], [4.83, 13.99, 22.47], [2.16, 10.99, 23.07], [1.09, 12.73, 23.56], [3.77, 10.07, 23.79], [2.89, 13.55, 24.53], [4.81, 11.59, 24.77], [1.11, 0.92, 47.04], [2.51, 15.04, 46.55], [4.28, 5.42, 45.98], [1.72, 2.21, 45.93], [5.07, 0.27, 45.59], [3.71, 2.97, 44.68], [3.67, 14.29, 44.88], [2.5, 4.25, 44.05], [0.58, 13.76, 43.55], [3.11, 1.79, 43.36], [4.99, 3.64, 43.18], [1.23, 1.01, 42.28], [1.14, 4.85, 42.37], [2.4, 14.98, 41.62], [4.25, 5.44, 41.24], [1.77, 2.14, 40.89], [4.94, 0.29, 40.7], [3.72, 2.84, 39.99], [3.79, 14.29, 39.93], [2.56, 4.1, 39.22], [0.68, 13.57, 39.06], [3.23, 1.69, 38.61], [5.1, 3.56, 38.47], [1.27, 0.99, 37.73], [1.19, 4.81, 37.68], [2.43, 14.99, 36.95], [4.29, 5.5, 36.76], [1.77, 2.14, 36.36], [4.94, 0.29, 36.17], [3.72, 2.84, 35.46], [3.79, 14.29, 35.39], [2.56, 4.1, 34.69], [0.68, 13.57, 34.52], [3.23, 1.69, 34.08], [5.1, 3.56, 33.94], [1.27, 0.99, 33.2], [1.19, 4.81, 33.14], [2.43, 14.99, 32.42], [4.27, 5.41, 32.26], [1.72, 2.19, 31.94], [4.92, 0.34, 31.57], [3.94, 2.87, 29.35], [3.65, 14.52, 30.82], [2.38, 3.84, 29.44], [0.54, 13.84, 29.5], [3.13, 1.73, 27.95], [4.54, 3.99, 27.99], [1.51, 0.99, 27.12], [1.34, 5.34, 28.08], [2.18, 14.61, 27.33], [5.18, 7.02, 27.26], [2.46, 1.04, 25.4], [0.43, 14.25, 24.89], [3.34, 12.28, 25.87], [1.11, 8.55, 47.04], [2.51, 7.41, 46.55], [4.28, 13.05, 45.98], [1.72, 9.84, 45.93], [5.07, 7.9, 45.59], [3.71, 10.59, 44.68], [3.67, 6.66, 44.88], [2.5, 11.88, 44.05], [0.58, 6.13, 43.55], [3.11, 9.42, 43.36], [4.99, 11.26, 43.18], [1.23, 8.64, 42.28], [1.14, 12.48, 42.37], [2.4, 7.35, 41.62], [4.25, 13.07, 41.24], [1.77, 9.77, 40.89], [4.94, 7.92, 40.7], [3.72, 10.47, 39.99], [3.79, 6.66, 39.93], [2.56, 11.73, 39.22], [0.68, 5.95, 39.06], [3.23, 9.32, 38.61], [5.1, 11.19, 38.47], [1.27, 8.62, 37.73], [1.19, 12.44, 37.68], [2.43, 7.36, 36.95], [4.29, 13.13, 36.76], [1.77, 9.77, 36.36], [4.94, 7.92, 36.17], [3.72, 10.47, 35.46], [3.79, 6.66, 35.39], [2.56, 11.73, 34.69], [0.68, 5.95, 34.52], [3.23, 9.32, 34.08], [5.1, 11.19, 33.94], [1.27, 8.62, 33.2], [1.19, 12.44, 33.14], [2.43, 7.36, 32.42], [4.23, 13.12, 31.9], [1.69, 9.84, 31.9], [4.95, 7.85, 31.62], [3.68, 10.71, 30.8], [3.73, 6.6, 30.98], [2.3, 11.77, 30.15], [0.57, 5.73, 29.66], [3.13, 9.31, 29.58], [4.71, 11.39, 29.16], [1.35, 8.77, 28.8], [1.04, 12.5, 28.41], [2.35, 7.16, 28.46], [4.44, 13.2, 27.0], [1.89, 9.49, 27.26], [4.98, 8.73, 25.13], [3.76, 7.14, 26.02]], "largest_force_eV_per_A": 0.066}, "notes_on_the_results": {"warnings": ["ZrO₂'s bare levels, and so the dipole, are those of its partly filled plane, and may be far from a real surface's. So may the line-up, where the crystals hardly bond.", "The joined cell has rearranged, moving an atom of F in GeF₂ by 2.6 Å, and another search could end elsewhere.", "The crystals have begun to react or mix, and the values include that. These atoms have lost at least half of their shortest bonds to their own crystal, and are bonded to the other: 1 F of GeF₂ (from Ge to Zr) and 1 Ge of GeF₂ (from F to O)."]}, "run_times": ["structure search with the learned potential PET-MAD and D3 (234 atoms): 873 s on 16 vCPUs (AMD EPYC).", "r²SCAN+rVV10 potentials and edges of a bulk crystal in our DFT code, 2 runs (12 atoms): 6 to 8 s each on 16 vCPUs (AMD EPYC, Intel Xeon).", "HSE06 band edges of a bulk crystal in our DFT code, 2 runs (12 atoms): 8 to 11 s each on 16 vCPUs (AMD EPYC).", "r²SCAN+rVV10 relaxation of a slab in our DFT code, 4 runs (108 to 234 atoms): 109 to 2,815 s each on 16 vCPUs (AMD EPYC).", "r²SCAN+rVV10 single point of a slab in our DFT code, 3 runs (108 to 234 atoms): 51 to 362 s each on 16 vCPUs (AMD EPYC)."]}